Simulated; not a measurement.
{"property": "binding of a point defect to a dislocation", "host": "Ir", "host_structure": "fcc", "dislocation": "1/2⟨110⟩ 60° dislocation", "burgers_vector": "1/2⟨110⟩, 2.71 Å long", "line": "⟨110⟩", "glide_plane": "{111}", "defect": "Ar in place of Ir", "series": ["Substitutes for Ir, and its vacancy, at the 1/2⟨110⟩ 60° dislocation in Ir, by defect", "Ar in place of Ir at the dislocations of Ir, by dislocation", "Substitutional Ar at the 1/2⟨110⟩ 60° dislocation in fcc elements, by host"], "definition": "The defect's energy in the perfect crystal less that at its best place found at the core, each over the same cell without it, so that a positive value means attraction. The defect is defined by the atoms added and removed, and may take any shape.", "cell": "A periodic cell of 630 atoms, 8.1 Å long along the line, has two straight dislocations of opposite sign. Each lies 24 Å from the nearest other, and the cell was strained to cancel its mean normal stresses across the line, which leaves shear stresses of up to 2.5 GPa. Like dislocations repeat every 41 Å on a glide plane, which makes a split or spread core narrower than a lone one. One dislocation takes the defect.", "method": "Plane-wave PAW DFT in our DFT code, at 0 K, with no vibrations or spin–orbit coupling. Every run has a cutoff of 330 eV (the middle of its fade, and below the program's default for many elements), with our DFT code's larger frozen core for Ir, and Gaussian smearing of 0.25 eV. PBEsol relaxed the structures, at its own lattice. The values in r²SCAN and RPBE are single points on those, scaled to each one's own volume. Each supercell's energy follows our DFT code's search for lower electronic states, magnetic ones included. The reference is a perfect supercell of 243 atoms with the same length along the line. Forces are under 0.02 eV/Å, with the atoms over 11 Å across the line from the defect held, on a 1×1×2 k-mesh that is shifted by a quarter step. Half-shifted meshes of 2×3×8 and 3×3×8 in the two cells, run from the same moments with no new search, change PBEsol's binding by -0.01 eV, which is added to each method's value. They also decide between places within 0.08 eV.", "search": "At the core the learned potential PET-MAD made 42 relaxations, from unlike sites and from random leaps. DFT relaxed 5 structures: the lowest of those and some sites picked for their strain or bonding. The perfect crystal was searched likewise, with 1 in DFT.", "known_errors": "This kind of calculation narrowly missed its check against measurements. r²SCAN gave 9 of 13 bindings within a factor of 1.5 (median error 18%), while H in Al, N in Fe, O in Ta and Ag in Al were 36 to 70% too weak. Differences between like cases had 13 of 16 signs right, but a median error of 53%, where 50% was allowed. That covers only the hosts Al, Fe, Ni, Cu, Ag, Ta and W. In a test with embedded-atom potentials, this cell bound a vacancy 15% more strongly in Al and 26% more strongly in Cu than a cell over twice as wide. In 5 DFT repeats, a line at least half as long again changed the binding by 0.015 eV (3%) on average. In 11 random cases, a search twice as wide and from another seed changed none by over 0.03 eV (3%). On nine bindings in Al, Cu, Mo and W, eight of them in smaller cells, r²SCAN in VASP differed by 0.012 eV (2%) on average, and by at most 0.035 eV (9%). On 27 in Al, Nb and Ta it differed by 0.029 eV (4%) on average, and most for Fe, whose moments differed too: by 0.12 eV (14%) in Ta, and by 0.23 eV in Nb, where our DFT code found no binding. In 58 tests of r²SCAN, PBEsol and RPBE on small cells, these settings gave forces within 0.5% of those at 600 eV with the default cores.", "binding_energy_eV": {"PBEsol": 2.04, "r²SCAN": 2.44, "RPBE": 2.2}, "agreement": "All find attraction. They span 0.40 eV, or 18% of their mean size.", "by_place": {"about": "PBEsol's binding at each unlike place that it relaxed, on the relaxations' mesh, plus the finer meshes' change of the best place's binding. So the other rows can be 0.1 eV off.", "columns": ["x from the core's middle (Å)", "y", "the clean site's volume (% over the crystal's)", "nearest atoms", "binding (eV)"], "rows": [[-3.4, 1.4, 8.2, "13 Ir at 2.65–3.26 Å", 2.04], [-1.0, 1.3, 5.9, "12 Ir at 2.63–3.20 Å", 1.9], [-3.4, -0.7, -2.1, "11 Ir at 2.51–2.99 Å", 0.45], [0.2, -12.1, -0.2, "12 Ir at 2.75–2.82 Å", 0.11, "between the dislocations"], [-2.7, -3.2, -3.2, "12 Ir at 2.61–2.86 Å", -0.07]]}, "structures_in_PBEsol": {"about": "Of the main states. Atoms are given in Å from the guest, with z along the line, and at the core y normal to {111}. The crystal's nearest neighbours are 2.71 Å apart. A Löwdin charge depends on its basis, and suits only a comparison of the two places.", "clean_core": {"atoms_unlike_the_crystal's_by_common_neighbour_analysis_in_2.71_ang_of_line": {"hcp": 7, "other": 3}}, "at_the_core": {"ang_from_the_core's_middle": 3.6, "side": "away from the extra half-plane (stretched)", "clean_site's_Voronoi_volume_percent_over_the_crystal's": 8.2, "nearest_atoms": "13 Ir at 2.65–3.26 Å", "ang_off_its_site": 0.09, "host_atoms_that_moved_over_0.3_bonds": 0, "Lowdin_charge_e": 0.25, "moment_added_to_the_cell_muB": 0.0, "atoms": ["Ar 0.00 0.00 0.00", "Ir -0.97 2.15 -1.21", "Ir -0.11 -2.43 1.28", "Ir 1.83 2.09 0.24", "Ir -0.97 2.16 1.58", "Ir 0.30 -0.19 -2.83", "Ir -0.11 -2.46 -1.48", "Ir -0.51 -0.15 2.84", "Ir 2.76 -0.12 -1.30", "Ir -2.83 -0.03 -1.31", "Ir -2.81 0.00 1.41", "Ir 2.80 -0.12 1.44", "Ir 2.11 -2.36 -0.09", "Ir -2.32 -2.28 -0.05", "Ir 1.69 2.03 -2.48", "Ir 1.49 1.90 2.86", "Ir -3.33 2.22 0.13"]}, "in_the_perfect_crystal": {"nearest_atoms": "12 Ir at 2.76–2.78 Å", "ang_off_its_site": 0.0, "host_atoms_that_moved_over_0.3_bonds": 0, "Lowdin_charge_e": 0.32, "moment_added_to_the_cell_muB": 0.0, "atoms": ["Ar 0.00 0.00 0.00", "Ir 0.00 0.00 -2.76", "Ir 0.00 0.00 2.76", "Ir -2.41 0.00 -1.38", "Ir -0.80 2.27 1.39", "Ir -0.80 2.27 -1.38", "Ir 0.80 -2.27 -1.38", "Ir 1.61 2.27 0.00", "Ir 2.41 0.00 1.39", "Ir -1.61 -2.27 0.00", "Ir 0.80 -2.28 1.39", "Ir 2.42 0.00 -1.38", "Ir -2.41 0.00 1.39", "Ir 1.56 2.20 -2.69", "Ir -1.56 -2.20 -2.69", "Ir 1.56 2.20 2.69", "Ir -3.11 2.20 0.00", "Ir -1.56 -2.20 2.69", "Ir 3.11 -2.20 0.00"]}}, "run_times": ["PBEsol relaxation of the host alone in the dipole's cell, with a search for lower electronic states, in our DFT code (630 atoms): 256 s on one H200.", "a search of a defect's sites and shapes, with the learned potential PET-MAD, 2 runs (243 to 630 atoms): 218 to 337 s each on 16 vCPUs (AMD EPYC).", "PBEsol relaxation of the defect in the dipole's cell, with a search for lower electronic states, in our DFT code, 4 runs (630 atoms): 201 to 217 s each on one H100.", "PBEsol relaxation of the defect in the dipole's cell, with a search for lower electronic states, in our DFT code (630 atoms): 200 s on one H200.", "PBEsol single point of the host alone in the dipole's cell, on a finer mesh, in our DFT code (630 atoms): 369 s on one H200.", "PBEsol single point of the defect in the dipole's cell, on a finer mesh, in our DFT code (630 atoms): 1,021 s on one H100.", "r²SCAN single point of the defect in the dipole's cell, with a search for lower electronic states, in our DFT code (630 atoms): 285 s on one H100.", "r²SCAN single point of the host alone in the dipole's cell, with a search for lower electronic states, in our DFT code (630 atoms): 294 s on one H200.", "RPBE single point of the defect in the dipole's cell, with a search for lower electronic states, in our DFT code (630 atoms): 190 s on one H100.", "RPBE single point of the host alone in the dipole's cell, with a search for lower electronic states, in our DFT code (630 atoms): 198 s on one H200.", "PBEsol relaxation of the host alone in the perfect supercell, with a search for lower electronic states, in our DFT code (243 atoms): 751 s on 16 vCPUs (AMD EPYC).", "PBEsol relaxation of the defect in the perfect supercell, with a search for lower electronic states, in our DFT code (243 atoms): 872 s on 16 vCPUs (AMD EPYC).", "PBEsol single point of the host alone in the perfect supercell, on a finer mesh, in our DFT code (243 atoms): 41 s on one H200.", "PBEsol single point of the defect in the perfect supercell, on a finer mesh, in our DFT code (243 atoms): 57 s on one H200.", "r²SCAN single point of the defect in the perfect supercell, with a search for lower electronic states, in our DFT code (243 atoms): 1,618 s on 16 vCPUs (AMD EPYC).", "r²SCAN single point of the host alone in the perfect supercell, with a search for lower electronic states, in our DFT code (243 atoms): 1,219 s on 16 vCPUs (AMD EPYC).", "RPBE single point of the defect in the perfect supercell, with a search for lower electronic states, in our DFT code (243 atoms): 676 s on 16 vCPUs (AMD EPYC).", "RPBE single point of the host alone in the perfect supercell, with a search for lower electronic states, in our DFT code (243 atoms): 890 s on 16 vCPUs (AMD EPYC)."]}